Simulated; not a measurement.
{"title": "Ordered monolayers of R–SO₃H (R = dodecyl) on bare Al(111)", "method": "Plane-wave PAW DFT in VASP 6.6.1, at 0 K with no vibrations. rev-vdW-DF2 relaxed the structures, and r²SCAN+rVV10, optB88-vdW and BEEF-vdW are single points on those. The three vdW-DFs use VASP's recommended PAW datasets at 500 eV, and r²SCAN+rVV10 harder ones at 600 eV. The single points have real-space projectors, a dipole correction and on a metal a finer mesh of k-points than the relaxations. Smearing is Gaussian, of 0.15 eV on a metal and otherwise 0.03, and energies are extrapolated to none. At each density, rigid molecules with extended chains were packed from random starts, the learned potential PET-MAD-S with D3 relaxed and varied the best of those, and DFT relaxed the lowest few. The free molecule is the lowest of up to four conformers, with its chain extended.", "known_errors": "This kind of calculation missed our marks against measured monolayers, each of which was compared at its measured density, or else at the one with the lowest energy per molecule. For 33 layers the change of work function was off by 0.5 to 0.6 eV (69 to 87%, by the functional), mostly too negative, which is about as poor as guessing one value. Only 8 of those were measured from a clean face, and there rev-vdW-DF2 was off by 0.4 eV (56%). The tilts of 22 were off by 23° (109%), mostly too large. The thicknesses of 13 were off by 18%, and the densities of 18 by 19%, both mostly too small. The energies are unchecked. A second, harder search of 55 random layers found a packing over 0.1 eV lower for 3 of them, by up to 0.3 eV (16%). It moved their changes of work function, which depend strongly on the packing, by about 0.14 eV (12%) on average, and by up to 1.6 eV. Finer k-points moved 16 layers' energies by at most 0.02 eV (0.3% on average). The layer is a perfect crystal with at most three molecules in its cell, on a flat face. So small a cell can space the heads unevenly, which overstates a layer's crowding. A real layer has disordered chains, domains and pinholes, and may rebuild the face, as thiolates do on Cu, Ag and Au by binding adatoms. The search started from the stated form of the head, with acidic protons free to move, so another form may be lower. No barrier to forming the layer, or to its falling apart, was calculated. The energies leave out the entropy that a gas loses on binding, and any solvent, so they don't by themselves say which density forms. ", "face": {"name": "bare Al(111)", "made": "The slab was cut from the bulk crystal, with 4 atomic layers. The lowest 2 are held at the bulk's places. It keeps the lattice constants of r²SCAN+rVV10, and was relaxed again in each layer's own cell.", "known_error": "This slab is thin: in single points with six more planes, three layers bound 0.05 to 0.14 eV (3 to 4%) more weakly, and their changes of work function were up to 0.1 eV (8%) more negative."}, "molecule": {"formula": "C₁₂H₂₆O₃S", "smiles": "OS(=O)(=O)CCCCCCCCCCCC", "R": "dodecyl"}, "equation": "R–SO₃H → RSO₃* + ½ H₂", "notation": "* marks what is on the face, and a negative energy is downhill from the clean face and the gas. A tilt is from the face's normal, and the thickness runs from the clean face's highest atom to each molecule's highest, both other than H, and is averaged over the cell's molecules. The change of work function is that of the vacuum level over the face, against that under the slab.", "layers": [{"molecules_per_nm²": 4.84, "area_per_molecule_Å²": 20.7, "molecules_in_the_cell": 1, "k_points": "10×10", "energy_of_the_equation_per_molecule_eV": {"rev-vdW-DF2": -2.92, "r²SCAN+rVV10": -2.99, "optB88-vdW": -3.51, "BEEF-vdW": -2.41}, "energy_per_area_in_rev-vdW-DF2_eV_per_nm²": -14.1, "work_function_of_the_clean_slab_eV": {"rev-vdW-DF2": 4.32, "r²SCAN+rVV10": 4.21, "optB88-vdW": 4.26, "BEEF-vdW": 4.32}, "tilt_of_each_tail_degrees": [36], "thickness_Å": 15.5, "gauche_bonds_within_the_cell's_tails": 0, "each_molecule's_bonds_to_the_face_Å": ["O–Al 1.96, O–Al 1.99"], "packings_relaxed_with_the_potential": 65, "DFT's_other_packings_above_it_eV_per_molecule": [0.0, 0.01]}, {"molecules_per_nm²": 4.15, "area_per_molecule_Å²": 24.1, "molecules_in_the_cell": 2, "k_points": "4×9", "energy_of_the_equation_per_molecule_eV": {"rev-vdW-DF2": -3.04, "r²SCAN+rVV10": -3.06, "optB88-vdW": -3.61, "BEEF-vdW": -2.69}, "energy_per_area_in_rev-vdW-DF2_eV_per_nm²": -12.6, "work_function_of_the_clean_slab_eV": {"rev-vdW-DF2": 4.23, "r²SCAN+rVV10": 4.15, "optB88-vdW": 4.21, "BEEF-vdW": 4.27}, "tilt_of_each_tail_degrees": [43, 41], "thickness_Å": 14.6, "gauche_bonds_within_the_cell's_tails": 0, "each_molecule's_bonds_to_the_face_Å": ["O–Al 1.95, O–Al 1.98", "O–Al 1.95, O–Al 1.96"], "packings_relaxed_with_the_potential": 80, "DFT's_other_packings_above_it_eV_per_molecule": [0.16, 0.21]}, {"molecules_per_nm²": 3.63, "area_per_molecule_Å²": 27.6, "molecules_in_the_cell": 1, "k_points": "8×8", "energy_of_the_equation_per_molecule_eV": {"rev-vdW-DF2": -3.06, "r²SCAN+rVV10": -3.07, "optB88-vdW": -3.62, "BEEF-vdW": -2.85}, "energy_per_area_in_rev-vdW-DF2_eV_per_nm²": -11.1, "work_function_of_the_clean_slab_eV": {"rev-vdW-DF2": 4.27, "r²SCAN+rVV10": 4.17, "optB88-vdW": 4.23, "BEEF-vdW": 4.28}, "tilt_of_each_tail_degrees": [48], "thickness_Å": 13.5, "gauche_bonds_within_the_cell's_tails": 0, "each_molecule's_bonds_to_the_face_Å": ["O–Al 1.94, O–Al 1.95"], "packings_relaxed_with_the_potential": 80, "DFT's_other_packings_above_it_eV_per_molecule": [0.14, 0.2]}], "between_the_densities": {"molecules_per_nm²_with_the_lowest_energy_per_molecule": {"rev-vdW-DF2": 3.63, "r²SCAN+rVV10": 3.63, "optB88-vdW": 3.63, "BEEF-vdW": 3.63}, "one_density_is_within_0.05_eV_of_the_lowest_in_every_method": true, "energy_of_each_added_molecule_eV": {"from 3.63 to 4.15 per nm²": {"rev-vdW-DF2": -2.8, "r²SCAN+rVV10": -3.0, "optB88-vdW": -3.5, "BEEF-vdW": -1.6}, "from 4.15 to 4.84 per nm²": {"rev-vdW-DF2": -2.2, "r²SCAN+rVV10": -2.5, "optB88-vdW": -2.9, "BEEF-vdW": -0.7}}, "note": "An added molecule's energy is a small difference between two layers, which magnifies their errors several times."}, "structure_of_one_layer": {"molecules_per_nm²": 4.84, "cell_Å": [[-4.23, -2.442, 0.0], [0.0, -4.885, 0.0], [0.0, 0.0, 42.0]], "atoms_Å": ["Al -2.82 -3.26 1.00 held", "Al -1.41 -4.07 3.30 held", "Al -0.03 0.02 5.74", "Al -2.81 -3.26 7.92", "Al -1.41 -0.81 1.00 held", "Al 0.00 -1.63 3.30 held", "Al -2.81 -4.92 5.70", "Al -1.40 -0.84 8.22", "Al 0.00 -3.26 1.00 held", "Al -2.82 -1.63 3.30 held", "Al -1.37 -2.43 5.70", "Al 0.03 -3.25 8.26", "O -0.08 -3.44 10.24", "S -1.15 -4.26 10.90", "O -1.32 -5.56 10.18", "O -2.40 -3.54 11.08", "C -0.54 -4.71 12.51", "C -1.53 -5.62 13.23", "C -1.00 -6.08 14.59", "C -1.96 -7.03 15.30", "C -1.46 -7.50 16.66", "C -2.42 -8.46 17.37", "C -1.93 -8.92 18.74", "C -2.89 -9.86 19.45", "C -2.40 -10.30 20.83", "C -3.36 -11.23 21.56", "C -2.86 -11.66 22.94", "C -3.84 -12.56 23.69", "H 0.43 -5.20 12.33", "H -0.38 -3.75 13.04", "H -1.74 -6.49 12.59", "H -2.49 -5.09 13.36", "H -0.80 -5.20 15.23", "H -0.02 -6.58 14.45", "H -2.94 -6.53 15.42", "H -2.15 -7.91 14.65", "H -1.28 -6.62 17.31", "H -0.47 -7.99 16.55", "H -2.60 -9.34 16.72", "H -3.40 -7.96 17.48", "H -1.74 -8.03 19.38", "H -0.94 -9.41 18.63", "H -3.87 -9.36 19.56", "H -3.07 -10.75 18.82", "H -2.21 -9.41 21.45", "H -1.42 -10.81 20.72", "H -4.34 -10.73 21.66", "H -3.55 -12.13 20.94", "H -1.89 -12.17 22.83", "H -2.65 -10.75 23.54", "H -4.05 -13.47 23.11", "H -3.44 -12.86 24.67", "H -4.80 -12.05 23.86"]}, "run_times": ["rev-vdW-DF2 relaxation of a molecule in VASP, with the learned potential PET-MAD-S choosing the steps, 3 runs (42 atoms): 428 to 532 s each on 32 vCPUs (AMD EPYC, Intel Xeon).", "single points of a molecule in VASP, in rev-vdW-DF2, optB88-vdW, BEEF-vdW (42 atoms): 502 s on 32 vCPUs (AMD EPYC).", "single points of a molecule in VASP, in r²SCAN+rVV10 (42 atoms): 347 s on 32 vCPUs (AMD EPYC).", "rev-vdW-DF2 relaxation of a molecule in VASP, with the learned potential PET-MAD-S choosing the steps (2 atoms): 160 s on 8 vCPUs (AMD EPYC).", "single points of a molecule in VASP, in rev-vdW-DF2, optB88-vdW, BEEF-vdW (2 atoms): 206 s on 8 vCPUs (AMD EPYC).", "single points of a molecule in VASP, in r²SCAN+rVV10 (2 atoms): 183 s on 8 vCPUs (AMD EPYC).", "search over packings with the learned potential PET-MAD-S and D3, 2 runs (53 to 57 atoms): 253 to 365 s each on 16 vCPUs (AMD EPYC).", "rev-vdW-DF2 relaxation in VASP, with the learned potential PET-MAD-S choosing the steps, 9 runs (53 to 110 atoms): 573 to 4,900 s each on 32 vCPUs (AMD EPYC, Intel Xeon).", "rev-vdW-DF2 relaxation in VASP, with the learned potential PET-MAD-S choosing the steps, 7 runs (12 to 28 atoms): 307 to 903 s each on 16 vCPUs (AMD EPYC, Intel Xeon).", "single points in VASP, in rev-vdW-DF2, optB88-vdW, BEEF-vdW, 4 runs (53 to 110 atoms): 946 to 8,981 s each on 32 vCPUs (AMD EPYC).", "single points in VASP, in r²SCAN+rVV10, 6 runs (12 to 110 atoms): 706 to 3,382 s each on 32 vCPUs (AMD EPYC, Intel Xeon).", "single points in VASP, in rev-vdW-DF2, with spin, 3 runs (53 to 110 atoms): 514 to 1,250 s each on 32 vCPUs (AMD EPYC).", "single points in VASP, in rev-vdW-DF2, optB88-vdW, BEEF-vdW, 4 runs (12 to 28 atoms): 534 to 1,054 s each on 16 vCPUs (AMD EPYC).", "search over packings with the learned potential PET-MAD-S and D3 (110 atoms): 447 s on 32 vCPUs (AMD EPYC)."]}